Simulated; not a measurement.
{"reaction": "MoI4 + HCl → MoHClI4", "what": "Oxidative addition in the gas: the metal inserts into the Cl–H bond of HCl.", "about": "One reaction of two uncharged molecules in the gas. The first is a precursor for atomic layer or chemical vapour deposition, a fragment of one or the product of its earlier exchanges, and the other a co-reactant, etchant, by-product or radical that it may meet. Such reactions run where doses overlap, and are only analogues of those on a surface. The reaction was listed by rule, so the same pair may react faster in another way, and its molecules may never have been made. Each is taken as a monomer, though some, such as BH3 and many of Al's, dimerise. Formulas show which atoms are joined, and no multiple bonds.", "method": {"program": "PySCF 2.15.1, in Gaussian basis sets with density fitting. Elements beyond Kr have scalar-relativistic core potentials, and lighter ones no relativity.", "search": "The learned potential OrbMol-v2 searched each molecule's shapes, conformers and spins. It sought the path from random guesses with the bonds half made, and by drawing the free molecules together, and followed each saddle down on both sides. Isomers of one complex are taken to interconvert freely.", "structures": "The lowest few forms of each molecule and the lowest path's saddles were relaxed in ωB97X-D3(BJ), in def2-TZVP with def2-SVP on C and H. So were that path's intermediates, and the reactants' complex and the deepest one where the potential binds them by over 34 kJ/mol, in one whole spin. That functional also gave the harmonic vibrations (by finite differences), the dipoles, the Mayer bond orders and the Hirshfeld charges, whose free atoms are spherical, spin-restricted Hartree–Fock ones.", "energies": "Single points on those structures in def2-TZVPD, with no counterpoise correction. ωB97M-V is the main method, and each molecule has the spin that is lowest in it. Open shells are unrestricted, and so is a singlet saddle, pair's complex or molecule with a partly filled d shell, where ωB97X-D3(BJ) finds that lower. Those states were tested for stability only in that functional, from which the others start. The d⁰ molecules of Cr, Ru and Os were tested too, unless a doubt says otherwise, but are taken as open shells only where all four functionals prefer that by 8 kJ/mol or more, since exact exchange favours it. Other singlet molecules are restricted and untested. r²SCAN has no exact exchange, and usually puts barriers too low. Spin–orbit coupling is left out, but for the levels of free O, OH and halogen atoms, which are from separate first-order PBE0 runs in our DFT code.", "CCSD(T)": "On restricted Hartree–Fock orbitals with a frozen core, in def2-TZVPP, plus MP2's change on going to def2-QZVPP. It isn't extrapolated to a complete basis. Transition metals' outer s and p shells, and the d shells of Ga to Br and In to I, are correlated in these valence bases with no counterpoise correction, which overbinds their saddles and complexes (by up to 26 kJ/mol, or 39%, in a few tests in MP2).", "thermal_terms": "Ideal gases at 1 bar, of rigid rotors with unscaled harmonic vibrations, each in one conformer. The entropy of modes under about 100 cm⁻¹ is damped by Grimme's formula. All the methods share these terms.", "rates": "Transition-state theory from the free reactants over each saddle, with Eckart's tunnelling. That is in series with their meeting, as hard spheres 5 Å across, and with the products' parting, by detailed balance with such a meeting (or for a single product, with its falling apart at kT/h). They're forward rates, in the limit of high pressure, with any complex in a steady state. An error of 10 kJ/mol changes one eightfold at 300 °C. The shared entropies' error can be tenfold too, and isn't in the spread."}, "known_errors": ["Against measurements on small molecules, ωB97M-V missed three of our five marks. Its reaction enthalpies are off by 7 kJ/mol on average (8%) in 27 cases with no transition metal, which passed, and by 20 (24%) in 14 with one, which missed. Its 16 rates of abstraction are off threefold on average, which passed. Its 12 other rates are off twentyfold, and their changes between like cases by 106%, which missed. The worst are its only two of transition metals: Ti(NMe2)4 with NH3 is ten million times too slow, for no known reason, and Fe(CO)4 with H2, which changes spin, 20,000 times too fast. Its 20 activation energies are off by 7 kJ/mol (42%), which missed. In that order CCSD(T), which lacks that Ti case, is off by 6%, 16%, elevenfold, eightfold and 21%. Four more cases have no calculated rate. Nearly all the rates are of silanes and germanes, and none is of Mo, W, Ru, Rh or Ir, nor of an exchange between centres, a silylation, an addition to an oxo or a transfer of O.", "In 47 random cases with a rate, most of them small, a separate search from other random starts gave one over ten times higher in 1 (2%), by 300,000 times, and over ten times lower in 2.", "DFT refines only the potential's lowest saddle for a stage, unless that fails. "], "molecules": {"MoI4": {"spin": "triplet", "other_spins_over_it_kJ_mol": {"singlet, as one determinant that mixes spins (⟨S²⟩ is 1.01 in ωB97M-V), so the pure spin's gap can be twice this": {"ωB97M-V": 33.4, "PW6B95-D3(BJ)": 30.6, "PBE0-D3(BJ)": 33.5, "r²SCAN-D4": 39.8}}, "charges_e": ["Mo +0.34"], "dipole_D": 0.0, "symmetry_number": 12}, "HCl": {"spin": "singlet", "reacting_bonds": ["Cl–H 1.28 Å, order 0.99"], "charges_e": ["Cl -0.13"], "dipole_D": 1.26, "symmetry_number": 1}, "MoHClI4": {"spin": "singlet", "reacting_bonds": ["Mo–Cl 2.26 Å, order 1.13", "Mo–H 1.63 Å, order 0.76"], "charges_e": ["Mo +0.41"], "dipole_D": 1.86, "symmetry_number": 1}}, "the_parted_bond_in_the_product": "Cl–H 3.61 Å, order 0.02", "reaction_enthalpy_at_298_K_kJ_mol": {"ωB97M-V": 123.5, "PW6B95-D3(BJ)": 90.9, "PBE0-D3(BJ)": 92.3, "r²SCAN-D4": 79.3, "CCSD(T)": 85.6, "range": "44.2 kJ/mol, 47% of their mean size", "signs": "agree"}, "of_which_zero_point_kJ_mol": 7.2, "reaction_entropy_at_298_K_J_mol_K": -134.3, "ωB97M-V_reaction_free_energy_at_1_bar_kJ_mol": {"100 °C": 173.5, "200 °C": 186.7, "300 °C": 199.7, "400 °C": 212.5}, "paths": [{"whole_spin": "singlet", "tries": 192, "path": "The lowest found. A lower one may exist.", "stages": [{"saddle_between": "the reactants' complex and the product, by descents in DFT", "imaginary_mode_cm-1": "590i", "enthalpy_over_the_free_reactants_at_298_K_kJ_mol": {"ωB97M-V": 149.5, "PW6B95-D3(BJ)": 118.5, "PBE0-D3(BJ)": 118.8, "r²SCAN-D4": 106.7, "CCSD(T)": 112.2, "range": "42.8 kJ/mol, 35% of their mean size", "signs": "agree"}, "of_which_zero_point_kJ_mol": 0.9, "entropy_at_298_K_J_mol_K": -142.2, "parting": ["Cl–H 1.69 Å, order 0.27"], "forming": ["Mo–Cl 2.47 Å, order 0.80", "Mo–H 1.67 Å, order 0.60"], "charge_on_the_first_reactants_atoms_e": 0.14, "structure_Å": "Mo 0.00 0.00 0.00; I 2.34 -0.15 -1.00; I -0.62 -1.76 1.74; I -1.06 -1.34 -1.92; I -1.35 2.10 -0.55; Cl 1.24 1.26 1.73; H -0.36 0.79 1.43"}]}, {"whole_spin": "triplet", "tries": 240, "path": "None was found, which doesn't show that the reaction is slow."}], "rates": {"whole_spin": "singlet", "caution": "Some of these results are doubtful; see the notes after them.", "°C": [100, 200, 300, 400], "log10_rate_constant_cm3_per_molecule_and_s": {"ωB97M-V": [-34.6, -30.1, -27.0, -24.9], "PW6B95-D3(BJ)": [-30.3, -26.6, -24.2, -22.4], "PBE0-D3(BJ)": [-30.4, -26.7, -24.2, -22.5], "r²SCAN-D4": [-28.7, -25.3, -23.1, -21.5], "CCSD(T)": [-29.4, -25.9, -23.6, -22.0], "range": [5.9, 4.8, 3.9, 3.4]}, "ωB97M-V_log10_chance_per_collision": [-25.2, -20.7, -17.7, -15.6], "ωB97M-V_limited_at_300_°C_by": "a saddle", "ωB97M-V_tunnelling_factor_at_the_highest_saddle": [1.3, 1.1, 1.1, 1.1], "notes_on_the_results": {"caution": ["The triplet path has no rate, and may lie lower, so the real rate may be far higher than the one given."]}}, "doubts": ["A single product has to lose its energy in collisions, so at a reactor's low pressure the rate can be far lower, or the product may fall apart in another way.", "Some of these results are doubtful; see the notes after them."], "notes_on_the_results": {"doubts": ["The rate is the singlet path's, which the reactants in their lowest spins can reach only by a change of spin. That crossing wasn't calculated, and can make it far slower.", "The triplet path has no rate, and may lie lower, so the real rate may be far higher than the one given.", "The product's values are for its lowest isomer, whose new ligands are 135° apart. The path may end in a higher isomer that has them side by side, and no way between the two was sought."]}, "run_times": ["search over shapes, conformers and spins, with the learned potential OrbMol-v2, 3 runs (2 to 7 atoms): 10 to 27 s each on 4 vCPUs (AMD EPYC, Intel Xeon).", "ωB97X-D3(BJ) relaxations and vibrations, and single points in four functionals, in PySCF (5 atoms): 7,653 s on 16 vCPUs (AMD EPYC).", "ωB97X-D3(BJ) relaxations and vibrations, and single points in four functionals, in PySCF (2 atoms): 8 s on 4 vCPUs (AMD EPYC).", "ωB97X-D3(BJ) relaxations and vibrations, and single points in four functionals, in PySCF (7 atoms): 1,861 s on 8 vCPUs (AMD EPYC).", "search for a reaction's path, with the learned potential OrbMol-v2, 4 runs (7 atoms): 98 to 267 s each on 16 vCPUs (AMD EPYC, Intel Xeon).", "ωB97X-D3(BJ) saddle search and vibrations, and single points in four functionals, in PySCF (7 atoms): 4,052 s on 8 vCPUs (AMD EPYC).", "CCSD(T) in a triple-zeta basis, and MP2 in that and a quadruple-zeta one, in PySCF, 3 runs (5 to 7 atoms): 4,460 to 6,782 s each on 32 vCPUs (AMD EPYC).", "CCSD(T) in a triple-zeta basis, and MP2 in that and a quadruple-zeta one, in PySCF (2 atoms): 4 s on 4 vCPUs (AMD EPYC)."]}